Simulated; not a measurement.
{"material": "amorphous Ge₃₆Sb₁₉Te₄₅", "family": "chalcogenide glasses", "design": {"Ge": 36, "As": 0, "Sb": 19, "Si": 0, "Ga": 0, "chalcogens": {"Te": 100}}, "nominal_atomic_percent": {"Ge": 36, "Sb": 19, "Te": 45.0}, "method": "One small cell of this glass, which a learned potential quenched from the melt. r²SCAN-D3 in the DFT code relaxed the atoms without spin, in a cell whose volume the potential had set, and HSE06 was run on the result. A gap lies between a cell's highest filled and lowest empty levels at Γ. The gap without tail states leaves about four orbitals per hundred atoms out of each band. The formation energy is from the elements' crystals, with no correction. The quench is many orders of magnitude faster than any real melt's, and the glass has no hydrogen or pores, so a deposited film may be denser or lighter. This composition may crystallise or unmix when it is really melted. In tests r²SCAN-D3 lowered the potential's resting cells by 20 to 75 meV/atom, so the potential's structures are approximate.", "check_against_measurements": "None of these values has been checked against measurements.", "atoms_in_the_cell": {"Ge": 28, "Sb": 14, "Te": 35}, "shows_crystalline_order": false, "formation_energy_ev_per_atom": 0.048, "r2scan_gap_ev": 0.439, "r2scan_gap_without_tail_states_ev": 1.021, "hse06_gap_ev": 0.602, "hse06_gap_without_tail_states_ev": 1.27, "relaxation": {"converged": true, "steps": 31, "energy_change_ev": -3.83, "largest_force_left_ev_per_angstrom": 0.039}, "structure_from_the_learned_potential": {"cubic_cell_side_angstrom": 13.451, "positions_angstrom": {"Ge": [[1.57, 8.429, 5.276], [7.141, 12.134, 10.474], [11.747, 1.749, 1.771], [10.726, 12.741, 12.345], [11.476, 7.391, 6.779], [12.466, 3.791, 5.402], [1.685, 0.961, 7.268], [4.421, 0.287, 0.124], [1.661, 4.183, 9.699], [3.719, 8.782, 6.44], [6.67, 5.708, 7.447], [6.05, 10.219, 0.133], [10.865, 11.85, 8.157], [12.485, 8.938, 11.326], [9.568, 11.746, 10.324], [11.378, 0.718, 7.302], [11.968, 5.521, 12.691], [5.526, 8.444, 4.806], [8.989, 6.712, 3.968], [9.895, 9.274, 0.584], [1.039, 6.597, 9.181], [9.875, 5.035, 2.238], [8.041, 8.207, 2.061], [3.105, 10.53, 11.19], [7.475, 7.425, 5.881], [4.909, 3.018, 2.296], [6.529, 3.46, 6.384], [4.088, 3.442, 9.412]], "Sb": [[9.656, 10.918, 5.892], [1.267, 0.983, 4.495], [7.652, 13.098, 2.874], [2.062, 12.218, 9.119], [5.571, 9.863, 10.275], [8.925, 1.967, 6.681], [4.376, 11.01, 7.842], [2.903, 5.139, 13.44], [8.484, 2.648, 12.921], [13.425, 10.578, 5.295], [5.933, 0.266, 8.699], [5.047, 6.923, 10.7], [0.149, 11.367, 1.177], [4.347, 6.72, 3.124]], "Te": [[3.928, 2.552, 6.863], [8.1, 2.06, 9.371], [1.073, 3.465, 12.141], [2.465, 11.885, 4.891], [10.579, 11.79, 1.472], [12.293, 8.045, 0.492], [0.983, 0.628, 1.369], [3.742, 0.822, 10.548], [12.423, 4.409, 2.449], [11.093, 8.319, 4.178], [4.903, 0.482, 3.0], [13.203, 11.835, 11.854], [8.908, 2.515, 2.359], [7.082, 13.048, 12.985], [11.942, 0.334, 4.725], [5.224, 3.425, 13.138], [4.126, 6.54, 7.921], [9.395, 9.307, 11.389], [1.956, 8.196, 2.708], [7.55, 12.927, 5.931], [2.467, 3.947, 2.569], [11.897, 6.404, 10.026], [3.442, 11.076, 0.351], [13.298, 2.567, 8.308], [10.143, 4.968, 6.271], [13.107, 10.318, 8.139], [9.224, 5.6, 13.156], [7.579, 5.94, 9.872], [6.561, 10.237, 3.07], [11.245, 1.926, 12.384], [1.889, 8.158, 11.426], [0.485, 6.172, 6.219], [8.448, 9.121, 7.653], [5.851, 7.304, 0.682], [6.478, 4.458, 3.908]]}}, "structure_relaxed_by_dft": {"cubic_cell_side_angstrom": 13.451, "positions_angstrom": {"Ge": [[1.544, 8.269, 5.193], [7.409, 12.552, 9.989], [11.663, 1.869, 1.77], [10.759, 12.941, 12.263], [11.4, 7.168, 6.875], [12.567, 3.921, 5.231], [0.669, 1.06, 7.661], [4.531, 0.52, 13.254], [1.784, 4.011, 10.037], [3.731, 8.346, 6.459], [6.737, 5.496, 7.191], [5.871, 10.762, 1.377], [10.955, 11.505, 7.818], [12.383, 8.893, 11.243], [9.855, 11.983, 10.023], [11.672, 0.414, 7.332], [11.839, 5.491, 12.899], [5.4, 8.141, 4.683], [8.994, 7.358, 3.525], [10.001, 9.554, 0.488], [1.164, 6.475, 9.658], [9.511, 4.974, 2.811], [8.183, 9.386, 2.269], [3.19, 10.255, 11.113], [7.547, 7.323, 5.605], [4.831, 3.079, 2.36], [6.452, 3.119, 6.134], [4.058, 3.135, 9.261]], "Sb": [[9.865, 10.653, 5.418], [0.908, 1.149, 4.748], [7.87, 12.832, 2.241], [2.086, 11.964, 9.189], [5.699, 9.8, 10.191], [9.267, 1.708, 6.865], [4.349, 10.626, 7.771], [2.373, 4.754, 0.198], [8.388, 2.839, 13.063], [0.007, 10.485, 5.4], [5.972, 13.285, 7.844], [5.375, 6.925, 10.583], [0.441, 11.667, 1.161], [4.417, 6.779, 2.6]], "Te": [[3.792, 2.546, 6.647], [7.735, 1.792, 9.312], [1.204, 2.654, 12.324], [2.265, 12.096, 5.158], [10.752, 11.872, 1.641], [12.249, 8.187, 0.49], [1.152, 0.885, 1.797], [3.912, 0.521, 10.251], [12.295, 4.521, 2.547], [11.397, 8.125, 4.246], [4.989, 0.505, 2.754], [13.275, 12.092, 11.876], [8.793, 2.113, 2.368], [7.229, 13.168, 12.799], [11.635, 0.348, 4.638], [5.158, 3.761, 13.248], [4.171, 6.218, 8.055], [9.599, 9.568, 11.261], [1.894, 8.157, 2.621], [7.856, 12.885, 5.694], [2.356, 4.005, 2.964], [11.875, 6.337, 10.202], [3.376, 11.313, 0.122], [13.06, 3.097, 8.849], [10.171, 4.774, 6.112], [13.08, 9.899, 8.193], [9.174, 5.65, 0.065], [7.87, 5.955, 9.541], [5.289, 10.628, 3.972], [11.249, 2.376, 12.428], [2.104, 7.903, 11.81], [0.569, 6.068, 6.318], [8.54, 9.02, 7.307], [6.207, 8.176, 0.719], [6.504, 4.54, 3.742]]}}, "run_times": ["a learned potential's quench at 0.5 K/ps in LAMMPS, 4 melts to a run, 4 runs (400 atoms): 6,710 to 6,941 s each on 4 vCPUs (AMD EPYC).", "a learned potential's quench of 6 small cells in LAMMPS (83 atoms): 172 s on 4 vCPUs (AMD EPYC).", "r²SCAN-D3 relaxation, 6 runs (77 to 83 atoms): 175 to 499 s each on 16 vCPUs (Intel Xeon).", "r²SCAN-D3 single point, 6 runs (77 to 83 atoms): 14 to 25 s each on 16 vCPUs (Intel Xeon).", "HSE06 single point, 6 runs (77 to 83 atoms): 44 to 78 s each on 16 vCPUs (Intel Xeon)."]}